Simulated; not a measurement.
{"formula": "SrTe2", "space_group": "C2/c", "property": "band gap", "method": {"name": "HSE06, without phonons or spin–orbit coupling, but for the values that name the coupling", "program": "dft", "known_error": "In our tests on 27 semiconductors to which it gave under 1 eV, HSE06 missed the measured gap by 0.2 eV on average."}, "notes": ["The change that spin–orbit coupling makes to the gap is from HSE06 made self-consistent with it.", "Coordinates of k are in the reciprocal axes of the conventional cell."], "structure": {"cell": {"a": 10.645, "b": 5.048, "c": 9.341, "beta": 120.32}, "sites": [["Sr", "4e", 0, 0.1171, 0.25], ["Te", "8f", 0.1528, 0.387, 0.0374]], "relaxed_in": "r²SCAN+rVV10", "starting_structure": "a guess, made by putting other elements into a known structure and scaling its cell"}, "values": {"band_gap_eV": 0.7, "gap_type": "indirect", "valence_top_at": "Γ", "conduction_bottom_at": "zone-boundary point k = (0.5, 0.5, −0.5)", "least_direct_gap_eV": 0.81, "least_direct_gap_at": "zone-boundary point k = (0.5, 0.5, −0.5)", "band_gap_with_spin_orbit_eV": 0.65, "least_direct_gap_with_spin_orbit_eV": 0.7}, "ground_state": {"method": "r²SCAN+rVV10", "program": "dft", "energy_above_hull_meV_per_atom": 69, "band_gap_eV": 0.35, "band_gap_with_spin_orbit_eV": 0.3, "magnetic_order": "none"}, "notes_on_the_results": {"notes": ["The coupling changes the ground state's gap by at most a third, and on average narrows its direct gaps by under a third of the least one, so the bands are taken not to be inverted by it.", "The remaining notes are on the crystal's structure and ground state.", "Another structure of this formula, one built by analogy with a form of BaTe₂, in space group I4/mcm, lies 57 meV per atom below the crystal."]}, "run_times": {"this_property": ["HSE06 single point with band energies, 3 runs (6 atoms): from 8 s (30 k-points, bands at 6 k-points) to 15 s (81 k-points, bands at 6 k-points) on 16 vCPUs, summing to 34 s.", "HSE06+SOC single point (6 atoms, 48 k-points): 53 s on 16 vCPUs (AMD EPYC).", "Together these used 23 vCPU-minutes."]}}